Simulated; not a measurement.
{"formula": "Ca5Rh2Sb", "space_group": "I4/mcm", "property": "orbital make-up of the electronic states", "method": {"name": "r²SCAN, with Löwdin's projections of the states", "program": "our DFT code", "known_error": "In our tests on 61 crystals, our DFT code and VASP agreed within 0.05 eV on a centre and 1 point on a share nine times in ten, but another choice of orbitals often changes a share by 10 to 60% of itself, and typically moves a centre by 0.1 eV, or by 0.3 for an early metal's d and 0.7 for a metal's p."}, "notes": ["Our DFT code projects the states on free atoms' orbitals, made orthogonal by Löwdin's method, and our own script averages over energy, so counts and shares are approximate.", "A shell's centre is the mean energy of the middle 80% of its filled states, over all its element's atoms, and its marks are the means around their 10% and 90% points. Its count includes its share of the bonds, so a formally empty shell has one too.", "Energies are from the Fermi level, and states are counted down to −12 eV, or −17 for Sb 5s and Sb 5p. A shell may have gaps between its marks, so its centre is a mean and needn't be a level. Weight in a distant band can pull a mark far out, and the centre too.", "Densities of states are of both spins, and are converged to about 5%, except beside narrow peaks and in dips. Those at the Fermi level are averaged over about 0.1 eV, so beside a steep edge they take in its tail.", "The rest of the states lies in shells that aren't named, such as most elements' outer s, or in no orbital, as between the atoms. Most metals' empty p shells aren't projected on, so their neighbours' counts and shares take in part of that weight.", "The empty d shell of Ca is projected on for the shares, and not for the counts.", "The d shell of Ca is wide enough to take in part of the neighbours' states, so its weight at the Fermi level can be too high.", "These states are calculated without spin–orbit coupling, which would split Sb 5p."], "caution": "The crystal's structure or ground state is in some doubt; see the notes after the results.", "values": {"filled_shells": {"Rh 4d": {"electrons_per_atom": 9.0, "centre_eV": -1.78, "lower_mark_eV": -2.7, "upper_mark_eV": -0.9}, "Sb 5s": {"electrons_per_atom": 1.8, "centre_eV": -9.42, "lower_mark_eV": -9.5, "upper_mark_eV": -7.4}, "Sb 5p": {"electrons_per_atom": 4.8, "centre_eV": -2.55, "lower_mark_eV": -3.5, "upper_mark_eV": -1.3}}, "states_at_the_fermi_level_per_eV_per_atom": 0.44, "mean_states_per_eV_per_atom_in_ranges_from_the_fermi_level": {"−1.5 to 0 eV": 0.76, "−0.3 to 0 eV": 0.33, "0 to 0.3 eV": 0.43, "0 to 1.5 eV": 0.61}, "shares_at_the_fermi_level_percent": {"Ca 3d": 39, "Rh 4d": 14, "Sb 5p": 7, "Sb 5s": 1, "the rest": 39}, "states_at_the_fermi_level_per_eV_per_atom_of_its_element": {"Ca 3d": 0.27, "Rh 4d": 0.24, "Sb 5s": 0.032, "Sb 5p": 0.25}}, "structure": {"cell": {"a": 7.709, "c": 14.503}, "sites": [["Ca", "4c", 0, 0, 0], ["Ca", "16l", 0.1718, 0.6718, 0.1319], ["Rh", "8h", 0.3798, 0.8798, 0], ["Sb", "4a", 0, 0, 0.25]], "relaxed_in": "r²SCAN", "starting_structure": "a guess, made by putting other elements into another crystal's structure, and relaxing or resizing it with learned potentials"}, "ground_state": {"method": "r²SCAN", "program": "our DFT code", "energy_above_hull_meV_per_atom": 0, "magnetic_order": "ferromagnetic"}, "notes_on_the_results": {"notes": ["Within 1.5 eV of the Fermi level the density of states, per eV and atom and averaged over about 0.1 eV, is highest (1.99) at the lower end of that range. Within 1.5 eV of the Fermi level it is lowest (0.29) at −1.25 eV.", "The remaining notes are on the crystal's structure and ground state.", "DFT often gives a metal weak moments that the real one lacks, so this one's may not be real."]}, "run_times": {"this_property": ["Our DFT code, r²SCAN single point with density of states, 2 runs (16 atoms, 5×5×5 k-mesh, 10×10×10 k-mesh for the density of states, spin-polarised): 97 s to 1.7 min each on 16 vCPUs (AMD EPYC).", "Of these, the runs added for the analysis of the shells (methods run: r²SCAN) used 26 vCPU-minutes.", "Of these, the runs added for the analysis of the Fermi level (methods run: r²SCAN) used 27 vCPU-minutes.", "A calculation may also rest on runs that weren't added for it."]}}